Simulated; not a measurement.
{"series": "Single impacts of Ar on bare Si(100), with buckled dimers (p(2×2)), at 55° from the normal, aimed at point 1 of an evenly scattered sequence", "what_changes": "the impact's energy", "about": "These values are gathered from the members' own records, and the series may have further members that aren't given here. A pair of members is compared in the methods that have both. The methods disagree on it if two put it in opposite orders, each by more than any stated margin, and it's otherwise too close to tell if one is within that margin. Signs are counted likewise. A percentage is null where the mean size is within the margin. Agreement between methods doesn't show that they're right.", "quantities": [{"quantity": "the share of its energy that the projectile takes away, in %", "methods_and_checks": ["Each value is from one trajectory of a neutral atom into a slab at rest, by Born–Oppenheimer dynamics in VASP in the functional that is named. It hasn't been checked against measurements. The periodic cells are small, which can change what leaves and the damage. Such cells were tested against much larger ones with Ar, on a learned potential. Where either cell lost an atom off its top, both lost as many in about 70%. The counts of broken bonds differed by 28% of their mean. Bonds are judged by distance."], "members": [{"member": "25 eV", "note": "In r²SCAN: The Ar is reflected, and keeps 9.41 eV (37.6% of its energy). Nothing else leaves within 537 fs. Once relaxed, atoms of the slab that have moved by over 1 Å: 6 Si (the deepest began 1.4 Å beneath the host's top). The furthest move is 3.34 Å. Bonds between its remaining atoms that are broken: 3 Si–Si. New ones: 7 Si–Si (2.38 to 2.70 Å). Its own record lists a doubt.", "r²SCAN": 37.6}, {"member": "50 eV", "note": "In r²SCAN: The Ar is reflected, and keeps 21.93 eV (43.9% of its energy). Nothing else leaves within 529 fs. Once relaxed, atoms of the slab that have moved by over 1 Å: 6 Si (the deepest began 5.5 Å beneath the host's top). The furthest move is 3.70 Å. Bonds between its remaining atoms that are broken: 9 Si–Si. New ones: 14 Si–Si (2.39 to 2.76 Å). Its own record lists a doubt.", "r²SCAN": 43.9}]}, {"quantity": "the projectile's greatest depth beneath the host's highest atom, in Å", "methods_and_checks": ["Each value is from one trajectory of a neutral atom into a slab at rest, by Born–Oppenheimer dynamics in VASP in the functional that is named. It hasn't been checked against measurements."], "members": [{"member": "25 eV", "note": "Its own record lists a doubt.", "r²SCAN": -1.01}, {"member": "50 eV", "note": "Its own record lists a doubt.", "r²SCAN": -0.88}]}, {"quantity": "the greatest kinetic energy of any of the slab's atoms, in eV", "methods_and_checks": ["Each value is from one trajectory of a neutral atom into a slab at rest, by Born–Oppenheimer dynamics in VASP in the functional that is named. It hasn't been checked against measurements."], "members": [{"member": "25 eV", "note": "Its own record lists a doubt.", "r²SCAN": 9.98}, {"member": "50 eV", "note": "Its own record lists a doubt.", "r²SCAN": 20.73}]}, {"quantity": "the potential energy at the step with the greatest force on the projectile, in eV", "methods_and_checks": ["Single points in VASP on structures from one r²SCAN trajectory for each member, counted from the slab at rest and the projectile far away. All the methods share those structures, and what an impact leaves is partly chance, so their agreement doesn't make a jump between members a trend. No such energy has been checked against a measurement."], "members": [{"member": "25 eV", "note": "Its own record lists a doubt.", "r²SCAN": 6.99, "r²SCAN+rVV10": 6.86, "PBEsol": 6.56, "RPBE": 7.44, "HSE06": 7.14}, {"member": "50 eV", "note": "Its own record lists a doubt.", "r²SCAN": 13.02, "r²SCAN+rVV10": 12.89, "PBEsol": 12.53, "RPBE": 13.53}], "agreement": {"margin": 0.2, "all methods": {"on_each_member's_sign": {"agree": 2, "disagree": 0}, "on_each_pair's_order": {"agree": 1, "disagree": 0}}, "r²SCAN+rVV10 against r²SCAN": {"on_each_member's_sign": {"agree": 2, "disagree": 0}, "on_each_pair's_order": {"agree": 1, "disagree": 0}, "mean_difference": -0.13, "mean_absolute_difference_as_percent_of_the_mean_size": 1.3, "mean_absolute_difference_in_changes_between_members_as_percent_of_their_mean_size": 0.0}, "PBEsol against r²SCAN": {"on_each_member's_sign": {"agree": 2, "disagree": 0}, "on_each_pair's_order": {"agree": 1, "disagree": 0}, "mean_difference": -0.46, "mean_absolute_difference_as_percent_of_the_mean_size": 4.6, "mean_absolute_difference_in_changes_between_members_as_percent_of_their_mean_size": 1.0}, "RPBE against r²SCAN": {"on_each_member's_sign": {"agree": 2, "disagree": 0}, "on_each_pair's_order": {"agree": 1, "disagree": 0}, "mean_difference": 0.48, "mean_absolute_difference_as_percent_of_the_mean_size": 4.8, "mean_absolute_difference_in_changes_between_members_as_percent_of_their_mean_size": 1.0}}}, {"quantity": "the lasting energy of the relaxed slab and of all that left it, in eV", "methods_and_checks": ["Single points in VASP on structures from one r²SCAN trajectory for each member, counted from the slab at rest and the projectile far away. All the methods share those structures, and what an impact leaves is partly chance, so their agreement doesn't make a jump between members a trend. No such energy has been checked against a measurement. The periodic cells are small, which can change what leaves and the damage. Such cells were tested against much larger ones with Ar, on a learned potential. Where either cell lost an atom off its top, both lost as many in about 70%. The counts of broken bonds differed by 28% of their mean. Bonds are judged by distance."], "members": [{"member": "25 eV", "note": "One k-point couples the damage to its periodic images, so each method's value includes +1.06 eV, by which a shifted 2×2 mesh changes r²SCAN's on the same structures. Its own record lists a doubt.", "r²SCAN": 3.3, "r²SCAN+rVV10": 3.21, "PBEsol": 2.52, "RPBE": 3.33}, {"member": "50 eV", "note": "One k-point couples the damage to its periodic images, so each method's value includes +1.07 eV, by which a shifted 2×2 mesh changes r²SCAN's on the same structures. Its own record lists a doubt.", "r²SCAN": 5.15, "r²SCAN+rVV10": 5.03, "PBEsol": 3.89, "RPBE": 4.63}], "agreement": {"margin": 0.3, "all methods": {"on_each_member's_sign": {"agree": 2, "disagree": 0}, "on_each_pair's_order": {"agree": 1, "disagree": 0}}, "r²SCAN+rVV10 against r²SCAN": {"on_each_member's_sign": {"agree": 2, "disagree": 0}, "on_each_pair's_order": {"agree": 1, "disagree": 0}, "mean_difference": -0.105, "mean_absolute_difference_as_percent_of_the_mean_size": 2.5, "mean_absolute_difference_in_changes_between_members_as_percent_of_their_mean_size": 1.6}, "PBEsol against r²SCAN": {"on_each_member's_sign": {"agree": 2, "disagree": 0}, "on_each_pair's_order": {"agree": 1, "disagree": 0}, "mean_difference": -1.02, "mean_absolute_difference_as_percent_of_the_mean_size": 24.1, "mean_absolute_difference_in_changes_between_members_as_percent_of_their_mean_size": 25.9}, "RPBE against r²SCAN": {"on_each_member's_sign": {"agree": 2, "disagree": 0}, "on_each_pair's_order": {"agree": 1, "disagree": 0}, "mean_difference": -0.245, "mean_absolute_difference_as_percent_of_the_mean_size": 6.5, "mean_absolute_difference_in_changes_between_members_as_percent_of_their_mean_size": 29.7}}}]}